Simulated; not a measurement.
{"solid": "ZrN", "about": "A crystal that was calculated as a possible film or rival in conductors' atomic layer deposition. It may be unstable, or no solid at these temperatures. It was relaxed from a database's structure, with no shaking. No other forms were searched, so this needn't be the lowest or the usual one.", "method": "Plane-wave PAW DFT, with no Hubbard U or spin–orbit coupling. rev-vdW-DF2 made the structures, and the other functionals are single points on those. Each energy had a search for lower electronic states, and is extrapolated to no smearing. optB88-vdW is close kin to rev-vdW-DF2, so their agreement shows little, and RPBE has no dispersion, which leaves layered and molecular crystals strained or unbound. Every functional's thermal terms come from rev-vdW-DF2's harmonic phonons (by phonopy), at a fixed volume, with no electronic, magnetic or configurational entropy. Melting, sublimation and other changes of phase are ignored.", "lab_check": "This sort of solid hasn't been checked against measurements here.", "formation_in_eV_an_atom": {"from": "solid Zr and N₂ as an ideal gas at 1 bar", "static_energy": {"rev-vdW-DF2": -1.921, "r²SCAN+rVV10": -2.026, "optB88-vdW": -1.943, "RPBE": -1.542}, "agreement_on_that": "The methods agree on the sign, and range over 0.48 eV an atom, or 26% of their mean.", "enthalpy_at_298_K": {"rev-vdW-DF2": -1.924, "r²SCAN+rVV10": -2.029, "optB88-vdW": -1.947, "RPBE": -1.545}, "free_energy_at_200_°C": {"rev-vdW-DF2": -1.69, "r²SCAN+rVV10": -1.795, "optB88-vdW": -1.712, "RPBE": -1.311}, "free_energy_at_300_°C": {"rev-vdW-DF2": -1.642, "r²SCAN+rVV10": -1.746, "optB88-vdW": -1.664, "RPBE": -1.262}, "free_energy_at_400_°C": {"rev-vdW-DF2": -1.594, "r²SCAN+rVV10": -1.699, "optB88-vdW": -1.616, "RPBE": -1.215}}, "in_rev-vdW-DF2": {"space_group": "Fm-3m (225)", "volume_in_Å³_an_atom": 12.01, "shortest_distances_in_Å": {"N–N": 3.238, "N–Zr": 2.29, "Zr–Zr": 3.238}, "structure": {"cell": {"a_Å": 3.238, "b_Å": 3.238, "c_Å": 3.238, "alpha": 60.0, "beta": 60.0, "gamma": 60.0}, "fractional_positions": "Zr 0.5000 0.5000 0.5000; N 0.0000 0.0000 0.0000"}, "phonons": {"atoms_in_the_supercell": 40, "highest_in_cm⁻¹_with_no_LO–TO_splitting": 500, "zero_point_energy_in_eV_an_atom": 0.061, "entropy_at_298_K_in_J/K_a_mole_of_formula_units": 39.2}}, "run_times": ["rev-vdW-DF2 relaxation of a crystal (2 atoms): 8 s on 16 vCPUs (Intel Xeon).", "rev-vdW-DF2 single point, with a search for lower electronic states (2 atoms): 10 s on 16 vCPUs (Intel Xeon).", "r²SCAN+rVV10 single point, with a search for lower electronic states (2 atoms): 19 s on 16 vCPUs (Intel Xeon).", "optB88-vdW single point, with a search for lower electronic states (2 atoms): 10 s on 16 vCPUs (Intel Xeon).", "RPBE single point, with a search for lower electronic states (2 atoms): 9 s on 16 vCPUs (Intel Xeon).", "rev-vdW-DF2 forces for phonopy's finite displacements, in the DFT code (40 atoms): 73 s on 16 vCPUs (Intel Xeon)."]}